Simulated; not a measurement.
{"series": "Adsorption of the compounds M(NMe2)4 on aminated monoclinic HfO₂(001), with 3.8 bridging NH₂ and 3.8 bridging OH per nm²", "what_changes": "the central atom M", "about": "These values are gathered from the members' own records, and the series may have further members that aren't given here. A pair of members is compared in the methods that have both. The methods disagree on it if two put it in opposite orders, each by more than any stated margin, and it's otherwise too close to tell if one is within that margin. Signs are counted likewise. A percentage is null where the mean size is within the margin. Agreement between methods doesn't show that they're right.", "quantities": [{"quantity": "adsorption energy, in eV", "methods_and_checks": ["Plane-wave PAW DFT, with one adsorbate in a periodic slab's cell. A learned potential proposed the poses, r²SCAN+rVV10 relaxed the best, and the other functionals took its lowest structure, which they relaxed again on metals and left as it was elsewhere, so another form may be lower in them. Each value is for the lowest structure found in which the adsorbate stays whole, counted from the clean slab and the free adsorbate, and is negative for binding. A member that reacted in every start, or in effect in its lowest structure, is missing. Reactions weren't searched for and no barrier was calculated, so a member with no remark on a lower product may be only metastable too. Members can also differ in their cell, as each one's coverage shows, and unlike surfaces in their slab's thickness and in how fully they're ended."], "members": [{"member": "Zr(NMe2)4", "note": "0.9 per nm²; Zr bonded to the surface's O at 2.14 Å, with 1 Zr–N bond much stretched; counted from a metastable form of the clean slab; its class is unchecked against measurements; its own record has a doubt", "r²SCAN+rVV10": -1.59, "rev-vdW-DF2": -1.03, "RPBE-D3": -1.19, "HSE06-D3": -1.72, "ωB97M-V": -1.88}, {"member": "Sn(NMe2)4", "note": "0.9 per nm²; N bonded to the surface's Hf at 2.52 Å, hydrogen-bonded; counted from a metastable form of the clean slab; the search also met a lower product of a reaction, at -1.55 eV in r²SCAN+rVV10; its class is unchecked against measurements", "r²SCAN+rVV10": -1.3, "rev-vdW-DF2": -0.79, "RPBE-D3": -0.92, "HSE06-D3": -1.32, "ωB97M-V": -1.4}, {"member": "Hf(NMe2)4", "note": "0.9 per nm²; Hf bonded to the surface's O at 2.12 Å; counted from a metastable form of the clean slab; the search also met a lower product of a reaction, at -2.02 eV in r²SCAN+rVV10; its class is unchecked against measurements", "r²SCAN+rVV10": -1.55, "rev-vdW-DF2": -0.96, "RPBE-D3": -1.14, "HSE06-D3": -1.67, "ωB97M-V": -1.86}], "agreement": {"margin": 0.05, "all methods": {"on_each_member's_sign": {"agree": 3, "disagree": 0}, "on_each_pair's_order": {"agree": 2, "disagree": 0, "too_close_to_tell": 1}}, "rev-vdW-DF2 against r²SCAN+rVV10": {"on_each_member's_sign": {"agree": 3, "disagree": 0}, "on_each_pair's_order": {"agree": 2, "disagree": 0, "too_close_to_tell": 1}, "mean_difference": 0.553, "mean_absolute_difference_as_percent_of_the_mean_size": 37.4, "mean_absolute_difference_in_changes_between_members_as_percent_of_their_mean_size": 27.6}, "RPBE-D3 against r²SCAN+rVV10": {"on_each_member's_sign": {"agree": 3, "disagree": 0}, "on_each_pair's_order": {"agree": 2, "disagree": 0, "too_close_to_tell": 1}, "mean_difference": 0.397, "mean_absolute_difference_as_percent_of_the_mean_size": 26.8, "mean_absolute_difference_in_changes_between_members_as_percent_of_their_mean_size": 10.3}, "HSE06-D3 against r²SCAN+rVV10": {"on_each_member's_sign": {"agree": 3, "disagree": 0}, "on_each_pair's_order": {"agree": 2, "disagree": 0, "too_close_to_tell": 1}, "mean_difference": -0.09, "mean_absolute_difference_as_percent_of_the_mean_size": 6.1, "mean_absolute_difference_in_changes_between_members_as_percent_of_their_mean_size": 37.9}, "ωB97M-V against r²SCAN+rVV10": {"on_each_member's_sign": {"agree": 3, "disagree": 0}, "on_each_pair's_order": {"agree": 2, "disagree": 0, "too_close_to_tell": 1}, "mean_difference": -0.233, "mean_absolute_difference_as_percent_of_the_mean_size": 15.8, "mean_absolute_difference_in_changes_between_members_as_percent_of_their_mean_size": 72.4}}}]}